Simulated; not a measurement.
{"material": "amorphous Si₇₇Mg₁₃Al₁₀ oxide", "family": "silicate, aluminate and oxynitride glasses", "design": {"Al": 10, "Mg": 13, "Sr": 0, "La": 0, "Y": 0, "Sc": 0, "Ta": 0, "Ti": 0, "nitrogen": 0}, "nominal_atomic_percent": {"Si": 27.3, "Mg": 4.61, "Al": 3.55, "O": 64.54}, "method": "One small cell of this glass, which a learned potential quenched from the melt. r²SCAN in the DFT code relaxed the atoms without spin, in a cell whose volume the potential had set, and HSE06 was run on the result. A gap lies between a cell's highest filled and lowest empty levels at Γ, so tail and defect states count. The formation energy is from the elements' crystals and O₂ and N₂ molecules, with no correction. The quench is many orders of magnitude faster than any real melt's, and the glass has no hydrogen or pores, so a deposited film may be denser or lighter. This composition may crystallise or unmix when it is really melted.", "check_against_measurements": "None of these values has been checked against measurements.", "atoms_in_the_cell": {"Al": 4, "Mg": 3, "O": 51, "Si": 21}, "shows_crystalline_order": false, "formation_energy_ev_per_atom": -2.946, "r2scan_gap_ev": 4.572, "hse06_gap_ev": 5.668, "relaxation": {"converged": true, "steps": 9, "energy_change_ev": -0.122, "largest_force_left_ev_per_angstrom": 0.052}, "structure_from_the_learned_potential": {"cubic_cell_side_angstrom": 10.459, "positions_angstrom": {"Al": [[4.403, 1.904, 5.361], [0.277, 2.975, 7.005], [0.986, 8.95, 3.514], [0.949, 8.649, 8.122]], "Mg": [[3.802, 7.499, 6.052], [2.257, 3.159, 3.924], [5.881, 10.393, 6.717]], "O": [[2.044, 5.388, 6.293], [4.209, 6.012, 4.872], [10.149, 9.787, 7.807], [2.019, 1.879, 0.867], [5.775, 4.669, 9.95], [4.173, 2.673, 9.852], [2.841, 0.599, 9.222], [0.497, 2.375, 5.318], [4.111, 4.433, 7.903], [7.324, 6.927, 7.371], [9.79, 2.112, 8.11], [4.615, 9.71, 3.129], [9.861, 2.064, 0.361], [8.673, 1.349, 4.165], [4.072, 0.832, 6.713], [0.502, 7.128, 7.465], [7.65, 4.311, 1.388], [10.094, 7.942, 3.216], [7.624, 9.55, 7.107], [8.193, 7.885, 5.058], [0.442, 2.409, 2.85], [4.786, 9.594, 8.418], [6.173, 1.565, 5.363], [7.31, 3.519, 3.911], [2.53, 8.465, 4.35], [3.229, 4.99, 10.419], [3.684, 8.204, 10.434], [1.716, 6.676, 1.13], [5.667, 5.158, 2.782], [8.498, 8.337, 9.276], [10.095, 4.588, 7.021], [3.482, 3.367, 5.532], [10.308, 6.21, 5.043], [5.687, 8.57, 5.868], [7.814, 3.089, 9.57], [4.315, 0.802, 1.106], [3.951, 7.134, 7.955], [2.359, 9.32, 7.274], [6.323, 1.266, 2.816], [1.159, 8.633, 9.867], [1.908, 3.087, 7.606], [0.52, 0.06, 3.967], [6.052, 7.588, 9.606], [8.044, 5.788, 9.689], [8.248, 5.938, 3.347], [4.122, 7.205, 2.526], [3.838, 1.69, 3.664], [2.202, 8.993, 1.981], [0.948, 4.196, 1.111], [2.996, 4.813, 2.67], [8.229, 0.498, 9.322]], "Si": [[0.456, 5.856, 6.521], [0.633, 2.607, 1.216], [4.315, 4.224, 9.495], [4.776, 0.791, 2.638], [4.586, 8.034, 9.071], [7.237, 4.772, 2.876], [7.18, 8.124, 6.27], [8.692, 9.697, 8.405], [3.397, 10.358, 7.887], [2.892, 4.113, 6.883], [9.212, 6.985, 4.146], [7.33, 4.446, 10.266], [4.29, 5.783, 3.333], [7.475, 7.12, 8.998], [3.492, 8.579, 3.039], [8.958, 1.962, 9.439], [7.155, 1.921, 4.066], [10.299, 1.483, 4.13], [3.327, 1.477, 0.015], [2.155, 8.105, 0.503], [2.232, 5.171, 1.196]]}}, "structure_relaxed_by_dft": {"cubic_cell_side_angstrom": 10.459, "positions_angstrom": {"Al": [[4.397, 1.899, 5.395], [0.236, 3.005, 6.971], [0.911, 8.957, 3.487], [0.942, 8.663, 8.095]], "Mg": [[3.938, 7.35, 6.169], [2.234, 3.169, 3.935], [5.9, 10.33, 6.706]], "O": [[2.074, 5.413, 6.359], [4.253, 5.993, 4.854], [10.173, 9.85, 7.823], [2.032, 1.955, 0.822], [5.782, 4.723, 9.949], [4.254, 2.647, 9.856], [2.852, 0.587, 9.24], [0.501, 2.431, 5.249], [4.116, 4.373, 7.906], [7.315, 6.922, 7.472], [9.699, 2.11, 8.008], [4.551, 9.709, 3.175], [9.882, 2.113, 0.266], [8.657, 1.388, 4.159], [4.102, 0.801, 6.734], [0.45, 7.195, 7.351], [7.649, 4.263, 1.39], [10.012, 7.96, 3.193], [7.648, 9.521, 7.13], [8.236, 7.776, 5.148], [0.419, 2.419, 2.786], [4.832, 9.584, 8.435], [6.169, 1.549, 5.364], [7.229, 3.515, 3.892], [2.433, 8.448, 4.31], [3.233, 4.944, 10.417], [3.693, 8.251, 10.447], [1.739, 6.688, 1.103], [5.651, 5.189, 2.72], [8.567, 8.358, 9.294], [10.094, 4.622, 6.992], [3.457, 3.351, 5.551], [10.38, 6.157, 4.954], [5.711, 8.491, 5.907], [7.792, 3.119, 9.53], [4.278, 0.791, 1.133], [4.062, 7.083, 8.061], [2.414, 9.28, 7.313], [6.304, 1.234, 2.817], [1.147, 8.603, 9.837], [1.862, 3.073, 7.602], [0.487, 0.089, 3.927], [6.116, 7.639, 9.725], [8.085, 5.807, 9.763], [8.227, 5.909, 3.354], [4.082, 7.223, 2.529], [3.837, 1.702, 3.691], [2.161, 9.016, 1.943], [0.913, 4.244, 1.091], [2.98, 4.827, 2.673], [8.218, 0.515, 9.318]], "Si": [[0.466, 5.876, 6.477], [0.622, 2.652, 1.164], [4.341, 4.213, 9.496], [4.748, 0.774, 2.664], [4.66, 8.041, 9.143], [7.204, 4.77, 2.857], [7.206, 8.068, 6.335], [8.722, 9.714, 8.417], [3.436, 10.33, 7.919], [2.87, 4.096, 6.911], [9.215, 6.94, 4.146], [7.339, 4.467, 10.273], [4.284, 5.806, 3.312], [7.519, 7.151, 9.08], [3.415, 8.583, 3.036], [8.933, 1.984, 9.374], [7.128, 1.919, 4.056], [10.282, 1.518, 4.082], [3.345, 1.492, 0.013], [2.157, 8.126, 0.473], [2.231, 5.176, 1.186]]}}, "run_times": ["a learned potential's quench at 7 K/ps in LAMMPS, 4 melts to a run, 4 runs (398 to 400 atoms): 3,305 to 3,968 s each on 4 vCPUs (AMD EPYC, Intel Xeon).", "a learned potential's quench of 6 small cells in LAMMPS (79 atoms): 277 s on 4 vCPUs (AMD EPYC).", "r²SCAN relaxation, 6 runs (79 atoms): 22 to 56 s each on 16 vCPUs (AMD EPYC, Intel Xeon).", "r²SCAN single point, 6 runs (79 atoms): 6 to 20 s each on 16 vCPUs (AMD EPYC, Intel Xeon).", "HSE06 single point, 6 runs (79 atoms): 12 to 23 s each on 16 vCPUs (AMD EPYC, Intel Xeon)."]}